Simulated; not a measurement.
{"formula": "FrFe2Se3", "space_group": "Cmcm", "property": "magnetic ground state among collinear orders", "method": {"name": "r²SCAN+rVV10", "program": "dft", "known_error": "On insulators without a U in our tests, it told rightly whether a magnet has a net moment or is an antiferromagnet in 124 of 135, missed measured ordered moments by 0.4 μB on average, and gave an order to 9 of 22 that really have none."}, "notes": ["The moments are spins alone, and a site's is that within a sphere whose radius is about 0.4 of its atom's shortest bond.", "The values with spin–orbit coupling rest on a further run, with no atom moved and the spins started along c. All the others leave it out.", "Nearly all the compounds of Fr from which the hull is built are copies of like elements' compounds, so a missing competing phase is likelier than usual.", "Without a U, the gap in r²SCAN+rVV10 of a compound with moments on an open d shell can be several times too narrow."], "caution": "Some of these results are doubtful; see the notes after them.", "values": {"magnetic_order": "antiferromagnetic", "kind_of_order_is_decided_in_this_method": true, "net_moment_μB_per_formula_unit": 0.0, "site_moments_μB": {"Fe": [3.2, -3.2]}, "with_spin_orbit": {"sizes_of_spin_moments_μB": {"Fe": 3.2}}, "without_it_on_the_same_k_points": {"sizes_of_spin_moments_μB": {"Fe": 3.2}}, "list_of_orders": [{"order": "the ground state's order (spins opposed in none of the Fe–Fe pairs at 2.69 Å, all at 2.87 Å, none at 6.35 Å and half at 6.39 Å)", "energy_meV_per_magnetic_atom": -498}, {"order": "spins opposed in none of the Fe–Fe pairs at 2.69 Å, all at 2.87 Å, none at 6.35 Å and none at 6.39 Å", "energy_meV_per_magnetic_atom": -496}, {"order": "spins opposed in all of the Fe–Fe pairs at 2.69 Å, all at 2.87 Å, all at 6.35 Å and all at 6.39 Å", "energy_meV_per_magnetic_atom": -294}, {"order": "spins opposed in all of the Fe–Fe pairs at 2.69 Å, all at 2.87 Å, all at 6.35 Å and none at 6.39 Å", "energy_meV_per_magnetic_atom": -293}, {"order": "parallel spins", "energy_meV_per_magnetic_atom": 0}]}, "structure": {"cell": {"a": 9.871, "b": 11.969, "c": 5.75}, "sites": [["Fr", "4c", 0, 0.1605, 0.25], ["Fe", "8e", 0.3638, 0, 0], ["Se", "4c", 0, 0.6213, 0.25], ["Se", "8g", 0.2343, 0.8885, 0.25]], "relaxed_in": "r²SCAN+rVV10", "starting_structure": "a guess, made by putting other elements into another crystal's structure, with its cell estimated from like compounds, by learned potentials and a fit to DFT's volumes"}, "ground_state": {"method": "r²SCAN+rVV10", "program": "dft", "energy_above_hull_meV_per_atom": 0}, "notes_on_the_results": {"notes": ["By their coarse meshes of k-points, the list's energies can be several meV off.", "Spins are parallel out to 2.69 Å, and opposed in all of the Fe–Fe pairs at 2.87 Å and in all at 3.94 Å.", "This is the lowest state found from 27 collinear starts. The list's distances and energies, per Fe, are from rougher runs with fewer k-points, on one structure close to the final one. With the two compared states relaxed and with the full k-points, this state lies 454 meV per Fe below parallel spins. The list leaves out further states, from −110 up. In the list, the states at −294, −293 and 0 are metals."]}}